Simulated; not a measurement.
{"series": "Selective deposition: Ti(NMe₂)₄ [tetrakis(dimethylamido)titanium] on a layer of each inhibitor on amorphous SiO₂ with 4.1 OH per nm²", "what_changes": "the inhibitor", "about": "These values are gathered from the members' own records, and the series may have further members that aren't given here. A pair of members is compared in the methods that have both. The methods disagree on it if two put it in opposite orders, each by more than any stated margin, and it's otherwise too close to tell if one is within that margin. Signs are counted likewise. A percentage is null where the mean size is within the margin. Agreement between methods doesn't show that they're right.", "quantities": [{"quantity": "the whole precursor's adsorption energy on the full layer, in eV", "methods_and_checks": ["Plane-wave PAW DFT on slabs in the DFT code. Learned potentials proposed the structures, r²SCAN+rVV10 converged them, and any other method is a single point on those. Energies have no zero-point terms. Each member has the fastest of its searched reactions, by transition-state theory at 250 °C and 10 Pa, so the sort can change along the series. A product can fall back until its by-product leaves, or until a further step uses it up, which is assumed to take a second. An H atom that splits off an arriving molecule on a metal is assumed not to return. The layer is one packing in a small periodic cell, on an ideal slab, and a missing molecule repeats in every cell. A real layer has a range of gaps, and boundaries and dirt, and can spread aside to make room. A co-reactant can also change it, as by hydrolysing a silane's remaining ligands. So these numbers don't say whether a real film grows. No barrier in a layer has been checked against a measurement. Forty cases on layers were searched again, from another seed and with twice the effort. In r²SCAN+rVV10, 76 bound states moved by 0.06 eV on average (5% of the binding), and three were lower by 0.2 to 0.9 eV. 126 reactions' tops moved by 0.15 eV (13% of their mean distance from the gas's level): 12 were lower by 0.2 to 1.3 eV, and 14 higher by 0.2 to 1.0. So the fastest rate at 250 °C moved over a hundredfold on 17 of 75 faces. Both searches share their potentials and their rules for sites, and can miss the same path. These are calculated steps on ideal slabs, and no forecast of whether or where a film grows, even where the methods agree. A rule that we built on such steps called 22 of 50 published cases of selective deposition rightly (44%), where always saying “no selectivity” gets 25."], "members": [{"member": "AcOH [acetic acid]", "r²SCAN+rVV10": -0.73, "rev-vdW-DF2": -0.62, "optB88-vdW": -0.98, "HSE06-D3(BJ)": -0.75, "ωB97M-V": -0.82}, {"member": "SiMe₂(NMe₂)₂ [bis(dimethylamino)dimethylsilane]", "r²SCAN+rVV10": -0.71, "rev-vdW-DF2": -0.63, "optB88-vdW": -0.97, "HSE06-D3(BJ)": -0.77, "ωB97M-V": -0.8}], "agreement": {"margin": 0.1, "all methods": {"on_each_member's_sign": {"agree": 2, "disagree": 0}, "on_each_pair's_order": {"agree": 0, "disagree": 0, "too_close_to_tell": 1}}, "rev-vdW-DF2 against r²SCAN+rVV10": {"on_each_member's_sign": {"agree": 2, "disagree": 0}, "on_each_pair's_order": {"agree": 0, "disagree": 0, "too_close_to_tell": 1}, "mean_difference": 0.095, "mean_absolute_difference_as_percent_of_the_mean_size": 13.2, "mean_absolute_difference_in_changes_between_members_as_percent_of_their_mean_size": null}, "optB88-vdW against r²SCAN+rVV10": {"on_each_member's_sign": {"agree": 2, "disagree": 0}, "on_each_pair's_order": {"agree": 0, "disagree": 0, "too_close_to_tell": 1}, "mean_difference": -0.255, "mean_absolute_difference_as_percent_of_the_mean_size": 35.4, "mean_absolute_difference_in_changes_between_members_as_percent_of_their_mean_size": null}, "HSE06-D3(BJ) against r²SCAN+rVV10": {"on_each_member's_sign": {"agree": 2, "disagree": 0}, "on_each_pair's_order": {"agree": 0, "disagree": 0, "too_close_to_tell": 1}, "mean_difference": -0.04, "mean_absolute_difference_as_percent_of_the_mean_size": 5.6, "mean_absolute_difference_in_changes_between_members_as_percent_of_their_mean_size": null}, "ωB97M-V against r²SCAN+rVV10": {"on_each_member's_sign": {"agree": 2, "disagree": 0}, "on_each_pair's_order": {"agree": 0, "disagree": 0, "too_close_to_tell": 1}, "mean_difference": -0.09, "mean_absolute_difference_as_percent_of_the_mean_size": 12.5, "mean_absolute_difference_in_changes_between_members_as_percent_of_their_mean_size": null}}}, {"quantity": "the energy of the fastest reaction's top on the full layer, from the reactants, in eV", "methods_and_checks": ["Plane-wave PAW DFT on slabs in the DFT code. Learned potentials proposed the structures, r²SCAN+rVV10 converged them, and any other method is a single point on those. Energies have no zero-point terms. Each member has the fastest of its searched reactions, by transition-state theory at 250 °C and 10 Pa, so the sort can change along the series. A product can fall back until its by-product leaves, or until a further step uses it up, which is assumed to take a second. An H atom that splits off an arriving molecule on a metal is assumed not to return. The layer is one packing in a small periodic cell, on an ideal slab, and a missing molecule repeats in every cell. A real layer has a range of gaps, and boundaries and dirt, and can spread aside to make room. A co-reactant can also change it, as by hydrolysing a silane's remaining ligands. So these numbers don't say whether a real film grows. No barrier in a layer has been checked against a measurement. Forty cases on layers were searched again, from another seed and with twice the effort. In r²SCAN+rVV10, 76 bound states moved by 0.06 eV on average (5% of the binding), and three were lower by 0.2 to 0.9 eV. 126 reactions' tops moved by 0.15 eV (13% of their mean distance from the gas's level): 12 were lower by 0.2 to 1.3 eV, and 14 higher by 0.2 to 1.0. So the fastest rate at 250 °C moved over a hundredfold on 17 of 75 faces. Both searches share their potentials and their rules for sites, and can miss the same path. These are calculated steps on ideal slabs, and no forecast of whether or where a film grows, even where the methods agree. A rule that we built on such steps called 22 of 50 published cases of selective deposition rightly (44%), where always saying “no selectivity” gets 25."], "members": [{"member": "AcOH [acetic acid]", "note": "[C₂H₃O₂]* + Ti(NMe₂)₄ → NMe₂* + [C₂H₃O₂]Ti(NMe₂)₃, where the inhibitor's group is in square brackets. Its top is a constrained structure, and no saddle.", "r²SCAN+rVV10": -0.07, "rev-vdW-DF2": 0.17, "optB88-vdW": -0.25, "HSE06-D3(BJ)": 0.09, "ωB97M-V": -0.16}, {"member": "SiMe₂(NMe₂)₂ [bis(dimethylamino)dimethylsilane]", "note": "O–H* + Ti(NMe₂)₄ → O–Ti(NMe₂)₃* + HNMe₂.", "r²SCAN+rVV10": -0.23, "rev-vdW-DF2": 0.02, "optB88-vdW": -0.4, "HSE06-D3(BJ)": -0.07, "ωB97M-V": -0.35}], "agreement": {"margin": 0.1, "all methods": {"on_each_member's_sign": {"agree": 0, "disagree": 1, "too_close_to_tell": 1}, "on_each_pair's_order": {"agree": 1, "disagree": 0}}, "rev-vdW-DF2 against r²SCAN+rVV10": {"on_each_member's_sign": {"agree": 0, "disagree": 0, "too_close_to_tell": 2}, "on_each_pair's_order": {"agree": 1, "disagree": 0}, "mean_difference": 0.245, "mean_absolute_difference_as_percent_of_the_mean_size": 163.3, "mean_absolute_difference_in_changes_between_members_as_percent_of_their_mean_size": 6.2}, "optB88-vdW against r²SCAN+rVV10": {"on_each_member's_sign": {"agree": 1, "disagree": 0, "too_close_to_tell": 1}, "on_each_pair's_order": {"agree": 1, "disagree": 0}, "mean_difference": -0.175, "mean_absolute_difference_as_percent_of_the_mean_size": 116.7, "mean_absolute_difference_in_changes_between_members_as_percent_of_their_mean_size": 6.2}, "HSE06-D3(BJ) against r²SCAN+rVV10": {"on_each_member's_sign": {"agree": 0, "disagree": 0, "too_close_to_tell": 2}, "on_each_pair's_order": {"agree": 1, "disagree": 0}, "mean_difference": 0.16, "mean_absolute_difference_as_percent_of_the_mean_size": 106.7, "mean_absolute_difference_in_changes_between_members_as_percent_of_their_mean_size": 0.0}, "ωB97M-V against r²SCAN+rVV10": {"on_each_member's_sign": {"agree": 1, "disagree": 0, "too_close_to_tell": 1}, "on_each_pair's_order": {"agree": 1, "disagree": 0}, "mean_difference": -0.105, "mean_absolute_difference_as_percent_of_the_mean_size": 70.0, "mean_absolute_difference_in_changes_between_members_as_percent_of_their_mean_size": 18.7}}}, {"quantity": "the whole precursor's adsorption energy on the layer with one molecule missing, in eV", "methods_and_checks": ["Plane-wave PAW DFT on slabs in the DFT code. Learned potentials proposed the structures, r²SCAN+rVV10 converged them, and any other method is a single point on those. Energies have no zero-point terms. Each member has the fastest of its searched reactions, by transition-state theory at 250 °C and 10 Pa, so the sort can change along the series. A product can fall back until its by-product leaves, or until a further step uses it up, which is assumed to take a second. An H atom that splits off an arriving molecule on a metal is assumed not to return. The layer is one packing in a small periodic cell, on an ideal slab, and a missing molecule repeats in every cell. A real layer has a range of gaps, and boundaries and dirt, and can spread aside to make room. A co-reactant can also change it, as by hydrolysing a silane's remaining ligands. So these numbers don't say whether a real film grows. No barrier in a layer has been checked against a measurement. Forty cases on layers were searched again, from another seed and with twice the effort. In r²SCAN+rVV10, 76 bound states moved by 0.06 eV on average (5% of the binding), and three were lower by 0.2 to 0.9 eV. 126 reactions' tops moved by 0.15 eV (13% of their mean distance from the gas's level): 12 were lower by 0.2 to 1.3 eV, and 14 higher by 0.2 to 1.0. So the fastest rate at 250 °C moved over a hundredfold on 17 of 75 faces. Both searches share their potentials and their rules for sites, and can miss the same path. These are calculated steps on ideal slabs, and no forecast of whether or where a film grows, even where the methods agree. A rule that we built on such steps called 22 of 50 published cases of selective deposition rightly (44%), where always saying “no selectivity” gets 25."], "members": [{"member": "AcOH [acetic acid]", "r²SCAN+rVV10": -0.81, "rev-vdW-DF2": -0.71, "optB88-vdW": -1.09, "HSE06-D3(BJ)": -0.86, "ωB97M-V": -0.88}, {"member": "SiMe₂(NMe₂)₂ [bis(dimethylamino)dimethylsilane]", "r²SCAN+rVV10": -0.76, "rev-vdW-DF2": -0.65, "optB88-vdW": -1.03, "HSE06-D3(BJ)": -0.81, "ωB97M-V": -0.85}], "agreement": {"margin": 0.1, "all methods": {"on_each_member's_sign": {"agree": 2, "disagree": 0}, "on_each_pair's_order": {"agree": 0, "disagree": 0, "too_close_to_tell": 1}}, "rev-vdW-DF2 against r²SCAN+rVV10": {"on_each_member's_sign": {"agree": 2, "disagree": 0}, "on_each_pair's_order": {"agree": 0, "disagree": 0, "too_close_to_tell": 1}, "mean_difference": 0.105, "mean_absolute_difference_as_percent_of_the_mean_size": 13.4, "mean_absolute_difference_in_changes_between_members_as_percent_of_their_mean_size": null}, "optB88-vdW against r²SCAN+rVV10": {"on_each_member's_sign": {"agree": 2, "disagree": 0}, "on_each_pair's_order": {"agree": 0, "disagree": 0, "too_close_to_tell": 1}, "mean_difference": -0.275, "mean_absolute_difference_as_percent_of_the_mean_size": 35.0, "mean_absolute_difference_in_changes_between_members_as_percent_of_their_mean_size": null}, "HSE06-D3(BJ) against r²SCAN+rVV10": {"on_each_member's_sign": {"agree": 2, "disagree": 0}, "on_each_pair's_order": {"agree": 0, "disagree": 0, "too_close_to_tell": 1}, "mean_difference": -0.05, "mean_absolute_difference_as_percent_of_the_mean_size": 6.4, "mean_absolute_difference_in_changes_between_members_as_percent_of_their_mean_size": null}, "ωB97M-V against r²SCAN+rVV10": {"on_each_member's_sign": {"agree": 2, "disagree": 0}, "on_each_pair's_order": {"agree": 0, "disagree": 0, "too_close_to_tell": 1}, "mean_difference": -0.08, "mean_absolute_difference_as_percent_of_the_mean_size": 10.2, "mean_absolute_difference_in_changes_between_members_as_percent_of_their_mean_size": null}}}, {"quantity": "the energy of the fastest reaction's top on the layer with one molecule missing, from the reactants, in eV", "methods_and_checks": ["Plane-wave PAW DFT on slabs in the DFT code. Learned potentials proposed the structures, r²SCAN+rVV10 converged them, and any other method is a single point on those. Energies have no zero-point terms. Each member has the fastest of its searched reactions, by transition-state theory at 250 °C and 10 Pa, so the sort can change along the series. A product can fall back until its by-product leaves, or until a further step uses it up, which is assumed to take a second. An H atom that splits off an arriving molecule on a metal is assumed not to return. The layer is one packing in a small periodic cell, on an ideal slab, and a missing molecule repeats in every cell. A real layer has a range of gaps, and boundaries and dirt, and can spread aside to make room. A co-reactant can also change it, as by hydrolysing a silane's remaining ligands. So these numbers don't say whether a real film grows. No barrier in a layer has been checked against a measurement. Forty cases on layers were searched again, from another seed and with twice the effort. In r²SCAN+rVV10, 76 bound states moved by 0.06 eV on average (5% of the binding), and three were lower by 0.2 to 0.9 eV. 126 reactions' tops moved by 0.15 eV (13% of their mean distance from the gas's level): 12 were lower by 0.2 to 1.3 eV, and 14 higher by 0.2 to 1.0. So the fastest rate at 250 °C moved over a hundredfold on 17 of 75 faces. Both searches share their potentials and their rules for sites, and can miss the same path. These are calculated steps on ideal slabs, and no forecast of whether or where a film grows, even where the methods agree. A rule that we built on such steps called 22 of 50 published cases of selective deposition rightly (44%), where always saying “no selectivity” gets 25."], "members": [{"member": "AcOH [acetic acid]", "note": "O–H* + Ti(NMe₂)₄ → O–Ti(NMe₂)₃* + HNMe₂. Its top is a constrained structure, and no saddle.", "r²SCAN+rVV10": -0.77, "rev-vdW-DF2": -0.73, "optB88-vdW": -1.12, "HSE06-D3(BJ)": -0.7, "ωB97M-V": -0.64}, {"member": "SiMe₂(NMe₂)₂ [bis(dimethylamino)dimethylsilane]", "note": "O–H* + Ti(NMe₂)₄ → O–Ti(NMe₂)₃* + HNMe₂. ", "rev-vdW-DF2": -0.56, "optB88-vdW": -0.98, "HSE06-D3(BJ)": -0.71, "ωB97M-V": -0.74}]}]}